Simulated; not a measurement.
{"property": "nucleation of a metal on a surface: a small cluster, flat against heaped", "metal": "Sb", "atoms": 4, "substrate": "bare InP(110)", "series": ["Sb clusters on bare InP(110), by the number of atoms", "Clusters of 4 atoms on bare InP(110), by the metal", "Clusters of 4 Sb atoms, by the substrate"], "slab": "The slab was cut from the bulk crystal, with 5 atomic layers and a bare, relaxed back. The lowest 2 are held. Its cell has 60 atoms.", "method": "Plane-wave PAW DFT, with a dipole correction, a 2×2 k-mesh shifted off Γ and 0.03 eV of Gaussian smearing, from which the energies are extrapolated to none. r²SCAN+rVV10 (cutoff 450 eV) chose the structures. PBEsol (420 eV) and rev-vdW-DF2 (420 eV) relaxed those again wherever they give a value, with no wider search. All are on r²SCAN+rVV10's lattice. HSE06+D3(BJ) (420 eV) gives single points on r²SCAN+rVV10's structures. In the DFT code each final energy had a search for lower electronic states with collinear spins, which doesn't try every magnetic order. There is no spin–orbit, zero-point or thermal term, and no vibrations were calculated. The free atom is in each method's lowest state, which needn't be the real atom's.", "search": "The learned potentials PET-MAD-S v1.6.0 and PET-OMat-S v1.0.0 (with D3) and a third one relaxed 450 random, grown and altered starts, and any that split or came within 4.3 Å of its periodic image was dropped. r²SCAN+rVV10 at 450 eV on a 1×1 k-mesh shifted off Γ began to relax 18 of their low structures, and went on with 2, of which 2 had the full settings. A potential also chose some of the relaxations' steps, but every structure here ends on DFT's own forces (at most 0.06 eV/Å, or 0.08 in the other relaxed methods).", "definitions": "A cluster is heaped if an atom sits on top of others, or stands over 1.2 Å above one and clearly further from the slab, so an upright one counts. Any other is called flat, and can be tilted, puckered or even three-dimensional. Either may be a saddle. One under which a bond of the slab has parted counts apart, as reacted. Reactions, alloying and defects weren't searched for. But for their difference, the energies are of the lower of flat and heaped, and a positive binding is a gain.", "known_errors": "This method missed our own marks against measurements. In r²SCAN+rVV10, dimers' binding on metals had a median error of 47% (0.09 eV; always guessing the measured median gives 34%), too strong in 6 of 14, with the right sign in 10 of 11 changes over 0.1 eV. Lone atoms' binding, nearly all on metals, had a median error of 26% (0.53 eV; always guessing the measured median gives 15%), too strong in 21 of 26, with the right sign in 48 of 62 changes over 0.1 eV. Whether the flat cluster of six is the lower gave the observed wetting in 50 of 59 pairs, and wrongly said 'wets' in 9 and 'does not wet' in 0, while guessing that metals alone are wetted gets 50. No nitride, silica or passivated face was among these. A search of twice the effort from another seed, on 25 random pairs of this sort, ended over 0.1 eV lower for 8 of 129 structures and as much higher for 1 (by at most 1.2 eV, or 11% of that one's binding against free atoms). It found 6 forms that the first hadn't, and missed 3. With a denser mesh (and a metal one layer thicker) or a wider sheet, the binding per atom of 12 clusters of four against free atoms moved by at most 0.09 eV (2%). Heaped less flat moved by at most 0.11 eV (10% of its mean size), but for one case whose new search missed the lowest heap, by 2.0 eV.", "energies_eV": {"heaped less flat, for the whole cluster (positive if flat is lower)": {"r²SCAN+rVV10": 0.43, "PBEsol": 0.36, "rev-vdW-DF2": 0.41, "HSE06+D3(BJ)": 0.45}, "binding per atom, against lone adatoms": {"r²SCAN+rVV10": 0.8, "PBEsol": 0.83, "rev-vdW-DF2": 0.77, "HSE06+D3(BJ)": 0.87}, "binding of the last atom, against a lone adatom": {"r²SCAN+rVV10": 1.54, "PBEsol": 1.61, "rev-vdW-DF2": 1.59}, "binding per atom, against free atoms": {"r²SCAN+rVV10": 2.82, "PBEsol": 3.08, "rev-vdW-DF2": 2.95, "HSE06+D3(BJ)": 3.02}, "binding against two clusters, of 2 and 2 atoms": {"r²SCAN+rVV10": 1.84, "PBEsol": 1.65, "rev-vdW-DF2": 1.75, "HSE06+D3(BJ)": 1.95}}, "agreement_on_the_sign": {"heaped less flat, for the whole cluster (positive if flat is lower)": "all 4 methods agree", "binding per atom, against lone adatoms": "all 4 methods agree"}, "structures_in_r²SCAN+rVV10": {"surface_cell_ang": [[12.49, 0.0], [0.0, 11.77]], "flat": {"shape": "planar", "raised_atoms": 0, "distances_between_neighbours_ang": [2.9, 2.92, 2.93], "each_atom's_nearest_in_the_slab_ang": ["In 2.81", "P 2.58", "P 2.53", "P 2.67, In 2.98"], "heights_over_the_clean_slab's_highest_atom_but_H_ang": [2.29, 1.55, 1.94, 1.59], "largest_move_of_a_slab_atom_but_H_ang": 0.92, "bader_charge_e": 0.24, "atoms'_Hirshfeld_moments_muB": [0.0, 0.0, 0.0, 0.0], "moment_of_the_cell_muB": 0.0, "highest_filled_and_lowest_empty_level_on_the_mesh_from_the_vacuum_eV": [-5.29, -3.85], "binding_within_the_cluster_lifted_off_and_frozen_eV": 5.56, "binding_of_that_frozen_cluster_to_the_slab_eV": 5.73, "distance_to_its_periodic_image_ang": 7.5, "atoms_from_its_middle_ang": ["Sb 0.41 -1.31 0.45", "Sb 2.08 2.68 -0.29", "Sb -0.53 1.45 0.10", "Sb -1.97 -2.82 -0.25"], "nearest_slab_atoms_ang": ["P -1.07 0.85 -2.30", "P 2.92 1.07 -2.12", "P -1.03 -4.72 -1.88", "In 1.00 -0.67 -2.22", "In -3.11 -0.74 -2.05", "In 1.36 5.16 -1.94"]}, "heaped": {"shape": "three-dimensional", "raised_atoms": 1, "distances_between_neighbours_ang": [2.86, 2.88, 2.91, 2.91], "each_atom's_nearest_in_the_slab_ang": ["P 2.49", "P 2.54", "In 2.82, In 3.03", "In 3.87"], "heights_over_the_clean_slab's_highest_atom_but_H_ang": [1.23, 1.85, 1.82, 3.16], "largest_move_of_a_slab_atom_but_H_ang": 0.75, "bader_charge_e": 0.17, "atoms'_Hirshfeld_moments_muB": [0.0, 0.0, 0.0, 0.0], "moment_of_the_cell_muB": 0.0, "highest_filled_and_lowest_empty_level_on_the_mesh_from_the_vacuum_eV": [-5.25, -3.65], "binding_within_the_cluster_lifted_off_and_frozen_eV": 6.39, "binding_of_that_frozen_cluster_to_the_slab_eV": 4.47, "distance_to_its_periodic_image_ang": 7.4, "atoms_from_its_middle_ang": ["Sb 0.73 1.79 -0.79", "Sb -2.03 1.09 -0.16", "Sb 1.10 -2.63 -0.20", "Sb 0.20 -0.25 1.15"], "nearest_slab_atoms_ang": ["P 1.24 0.18 -2.61", "P -2.63 -0.28 -2.21", "In -0.48 -1.74 -2.36", "In 3.20 -1.44 -2.03"]}}, "states_in_HSE06+D3(BJ)": {"flat": {"moment_of_the_cell_muB": 0.0, "highest_filled_and_lowest_empty_level_on_the_mesh_from_the_vacuum_eV": [-5.46, -3.65]}, "heaped": {"moment_of_the_cell_muB": 0.0, "highest_filled_and_lowest_empty_level_on_the_mesh_from_the_vacuum_eV": [-5.43, -3.47]}, "clean slab": {"band_edges_from_the_vacuum_on_a_2x2_mesh_through_Gamma_eV": [-5.6, -3.9]}, "D3's_part_of_heaped_less_flat_which_can_jump_with_coordination_eV": 0.04}, "lone_adatom": {"binding_against_the_free_atom_eV": {"r²SCAN+rVV10": 2.02, "PBEsol": 2.25, "rev-vdW-DF2": 2.18, "HSE06+D3(BJ)": 2.15}, "in_r²SCAN+rVV10": {"each_atom's_nearest_in_the_slab_ang": ["P 2.59"], "heights_over_the_clean_slab's_highest_atom_but_H_ang": [1.0], "largest_move_of_a_slab_atom_but_H_ang": 0.43, "bader_charge_e": 0.03, "atoms'_Hirshfeld_moments_muB": [0.6], "moment_of_the_cell_muB": 1.0, "highest_filled_and_lowest_empty_level_on_the_mesh_from_the_vacuum_eV": [-5.3, -4.4]}}, "free_atom's_unpaired_electrons": {"r²SCAN+rVV10": 3.0, "PBEsol": 3.0, "rev-vdW-DF2": 3.0, "HSE06+D3(BJ)": 3.0}, "clean_slab_in_r²SCAN+rVV10": {"band_edges_from_the_vacuum_on_a_2x2_mesh_through_Gamma_eV": [-5.41, -4.07]}, "other_runs": "Those of the lone adatom, the clean slab and the other references are in this pair's record of two atoms, and each smaller cluster's in its own.", "run_times": ["relaxations with a learned potential, and not DFT, 5 runs (64 atoms): 1 to 8 s each on one shared H100.", "search for a cluster's structures on the learned potential PET-MAD-S v1.6.0 (64 atoms): 222 s on 8 vCPUs (Intel Xeon).", "search for a cluster's structures on the learned potential PET-OMat-S v1.0.0 (64 atoms): 178 s on 8 vCPUs (Intel Xeon).", "r²SCAN+rVV10 points of a first look at a cluster, in the DFT code, 12 runs (64 atoms): 10 to 12 s each on one H100.", "r²SCAN+rVV10 points of a first look at a cluster (first steps chosen on PET-OMat-S v1.0.0, corrected to them), in the DFT code, 4 runs (64 atoms): 16 s each on one H100.", "r²SCAN+rVV10 points of a first look at a cluster (first steps chosen on PET-MAD-S v1.6.0, corrected to them), in the DFT code, 2 runs (64 atoms): 18 to 20 s each on one H100.", "r²SCAN+rVV10 points that relax a cluster, in the DFT code (64 atoms): 9 s on one H100.", "r²SCAN+rVV10 points that relax a cluster, with the search for lower states, in the DFT code (64 atoms): 13 s on one H100.", "r²SCAN+rVV10 points that relax a cluster, with the search for lower states (first steps chosen on PET-OMat-S v1.0.0, corrected to them), in the DFT code (64 atoms): 19 s on one H100.", "PBEsol points that relax a cluster, with the search for lower states, in the DFT code (64 atoms): 12 s on one H100.", "rev-vdW-DF2 points that relax a cluster, with the search for lower states, in the DFT code (64 atoms): 15 s on one H100.", "HSE06+D3(BJ) single point of a cluster on its slab, with the search for lower states, in the DFT code, 2 runs (64 atoms): 30 to 31 s each on one H100.", "r²SCAN+rVV10 single points of a cluster lifted off its slab, with the search for lower states, in the DFT code, 2 runs (4 atoms): 10 to 12 s each on one H100.", "PBEsol points that relax a cluster, with the search for lower states (first steps chosen on PET-OMat-S v1.0.0, corrected to them), in the DFT code (64 atoms): 18 s on one H100.", "rev-vdW-DF2 points that relax a cluster, with the search for lower states (first steps chosen on PET-OMat-S v1.0.0, corrected to them), in the DFT code (64 atoms): 20 s on one H100."]}